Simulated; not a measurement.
{"series": "The cleavage of fcc Cu, with Ga on Cu sites, 1 in 4 cells", "what_changes": "the plane", "about": "These values are gathered from the members' own records, and the series may have further members that aren't given here. A pair of members is compared in the methods that have both. The methods disagree on it if two put it in opposite orders, each by more than any stated margin, and it's otherwise too close to tell if one is within that margin. Signs are counted likewise. A percentage is null where the mean size is within the margin. Agreement between methods doesn't show that they're right.", "quantities": [{"quantity": "the change in the relaxed work of separation, in eV for each guest", "methods_and_checks": ["The work of separation is the energy to part the crystal at a cut, per unit area, and so is the sum of the two new faces' energies. The rigid one moves the two sides apart with no atom relaxed, and the traction is its slope with the opening. The relaxed work's change for each guest is the guest's energy on the new face less that in the crystal, which is the segregation energy in Rice and Wang's theory of embrittlement. A negative one weakens the crystal. The number of guests is fixed, as in a fast fracture, and every cell is neutral. r²SCAN relaxed a member in VASP 6.6.1 (a patched build), and any other functional is a single point on its structures, strained to its own lattice but for HSE06 and r²SCAN+rVV10. On the cases calculated so far, the main method missed its check against published measurements, most of them taken from abstracts or at second hand: against solutes' measured enthalpies of segregation to elements' surfaces, the sign was right in 63 of 69. The size was off by 85% (0.33 eV) at the median of 30, and typically 1.7 times the measured one, and the order was right in 87% of the pairs whose measurements differ by over 30%."], "members": [{"member": "(1 1 1)", "r2SCAN": -0.56, "PBEsol": -0.53, "RPBE": -0.42, "r2SCAN+rVV10": -0.58}, {"member": "(1 0 0)", "r2SCAN": -0.45, "PBEsol": -0.44, "RPBE": -0.34, "r2SCAN+rVV10": -0.48}], "agreement": {"margin": 0.03, "all methods": {"on_each_member's_sign": {"agree": 2, "disagree": 0}, "on_each_pair's_order": {"agree": 1, "disagree": 0}}, "PBEsol against r2SCAN": {"on_each_member's_sign": {"agree": 2, "disagree": 0}, "on_each_pair's_order": {"agree": 1, "disagree": 0}, "mean_difference": 0.02, "mean_absolute_difference_as_percent_of_the_mean_size": 4.0, "mean_absolute_difference_in_changes_between_members_as_percent_of_their_mean_size": 18.2}, "RPBE against r2SCAN": {"on_each_member's_sign": {"agree": 2, "disagree": 0}, "on_each_pair's_order": {"agree": 1, "disagree": 0}, "mean_difference": 0.125, "mean_absolute_difference_as_percent_of_the_mean_size": 24.8, "mean_absolute_difference_in_changes_between_members_as_percent_of_their_mean_size": 27.3}, "r2SCAN+rVV10 against r2SCAN": {"on_each_member's_sign": {"agree": 2, "disagree": 0}, "on_each_pair's_order": {"agree": 1, "disagree": 0}, "mean_difference": -0.025, "mean_absolute_difference_as_percent_of_the_mean_size": 5.0, "mean_absolute_difference_in_changes_between_members_as_percent_of_their_mean_size": 9.1}}}, {"quantity": "the change in the peak of the rigid traction, in per cent", "methods_and_checks": ["The work of separation is the energy to part the crystal at a cut, per unit area, and so is the sum of the two new faces' energies. The rigid one moves the two sides apart with no atom relaxed, and the traction is its slope with the opening. The relaxed work's change for each guest is the guest's energy on the new face less that in the crystal, which is the segregation energy in Rice and Wang's theory of embrittlement. A negative one weakens the crystal. The number of guests is fixed, as in a fast fracture, and every cell is neutral. r²SCAN relaxed a member in VASP 6.6.1 (a patched build), and any other functional is a single point on its structures, strained to its own lattice but for HSE06 and r²SCAN+rVV10. On the cases calculated so far, the main method missed its check against published measurements, most of them taken from abstracts or at second hand: against solutes' measured enthalpies of segregation to elements' surfaces, the sign was right in 63 of 69. The size was off by 85% (0.33 eV) at the median of 30, and typically 1.7 times the measured one, and the order was right in 87% of the pairs whose measurements differ by over 30%."], "members": [{"member": "(1 1 1)", "r2SCAN": -9.4, "PBEsol": -9.4, "RPBE": -9.7, "r2SCAN+rVV10": -8.8}, {"member": "(1 0 0)", "r2SCAN": -8.0, "PBEsol": -7.4, "RPBE": -7.1, "r2SCAN+rVV10": -7.5}], "agreement": {"margin": 1.0, "all methods": {"on_each_member's_sign": {"agree": 2, "disagree": 0}, "on_each_pair's_order": {"agree": 1, "disagree": 0}}, "PBEsol against r2SCAN": {"on_each_member's_sign": {"agree": 2, "disagree": 0}, "on_each_pair's_order": {"agree": 1, "disagree": 0}, "mean_difference": 0.3, "mean_absolute_difference_as_percent_of_the_mean_size": 3.4, "mean_absolute_difference_in_changes_between_members_as_percent_of_their_mean_size": 42.9}, "RPBE against r2SCAN": {"on_each_member's_sign": {"agree": 2, "disagree": 0}, "on_each_pair's_order": {"agree": 1, "disagree": 0}, "mean_difference": 0.3, "mean_absolute_difference_as_percent_of_the_mean_size": 6.9, "mean_absolute_difference_in_changes_between_members_as_percent_of_their_mean_size": 85.7}, "r2SCAN+rVV10 against r2SCAN": {"on_each_member's_sign": {"agree": 2, "disagree": 0}, "on_each_pair's_order": {"agree": 1, "disagree": 0}, "mean_difference": 0.55, "mean_absolute_difference_as_percent_of_the_mean_size": 6.3, "mean_absolute_difference_in_changes_between_members_as_percent_of_their_mean_size": 7.1}}}]}